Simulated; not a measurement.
{"series": "Co clusters on Si₀.₅Ge₀.₅(100)-(2×1), with one H on each dimer atom", "what_changes": "the number of atoms", "about": "These values are gathered from the members' own records, and the series may have further members that aren't given here. A pair of members is compared in the methods that have both. The methods disagree on it if two put it in opposite orders, each by more than any stated margin, and it's otherwise too close to tell if one is within that margin. Signs are counted likewise. A percentage is null where the mean size is within the margin. Agreement between methods doesn't show that they're right.", "quantities": [{"quantity": "energy per atom over the bulk metal, in eV", "methods_and_checks": ["Slab DFT in our DFT code, on the lowest flat and heaped clusters that a search with learned potentials and DFT found. Each semilocal method relaxed those, and any hybrid's or VASP's values are single points. A positive binding is a gain. One that breaks or much stretches a bond of the slab counts as reacted, and is used only where no other was found, or where most clusters react. A cluster is heaped if an atom sits on top of others, or stands over 1.2 Å above one and clearly further from the slab, so an upright one counts. Any other is called flat, and can be tilted, puckered or even three-dimensional. Either may be a saddle. This method missed our own marks against measurements. In r²SCAN+rVV10, dimers' binding on metals had a median error of 47% (0.09 eV; always guessing the measured median gives 34%), too strong in 6 of 14, with the right sign in 10 of 11 changes over 0.1 eV. Lone atoms' binding, nearly all on metals, had a median error of 26% (0.53 eV; always guessing the measured median gives 15%), too strong in 21 of 26, with the right sign in 48 of 62 changes over 0.1 eV. Whether the flat cluster of six is the lower gave the observed wetting in 50 of 59 pairs, and wrongly said 'wets' in 9 and 'does not wet' in 0, while guessing that metals alone are wetted gets 50. No nitride, silica or passivated face was among these. The search can miss a form's lowest cluster, and the slab, its mesh or a sheet's cell can be too small. A search of twice the effort from another seed, on 25 random pairs whose surface mostly stays intact, ended over 0.1 eV lower for 8 of 129 structures and as much higher for 1 (by at most 1.2 eV, or 11% of that one's binding against free atoms). It found 6 forms that the first hadn't, and missed 3. With a denser mesh (and a metal one layer thicker) or a wider sheet, the binding per atom of 12 clusters of four against free atoms moved by at most 0.09 eV (2%). Heaped less flat moved by at most 0.11 eV (10% of its mean size), but for one case whose new search missed the lowest heap, by 2.0 eV."], "members": [{"member": "2 atoms", "note": "The cluster that the energies use lies wholly beneath the slab's top layer, so they say nothing of how the metal binds to this surface or wets it. The surface reacts, and a lower structure may well have been missed.", "r²SCAN+rVV10": 1.53}, {"member": "3 atoms", "note": "The surface reacts, and a lower structure may well have been missed.", "r²SCAN+rVV10": 1.26, "PBEsol": 0.78, "rev-vdW-DF2": 1.05}]}]}